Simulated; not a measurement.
{"formula": "PdAl3", "space_group": "Pnma", "property": "plasma frequency and Fermi velocity", "method": {"name": "r²SCAN", "program": "The DFT code and BoltzTraP2 26.3.1", "known_error": "In our tests on 28 metals, its plasma frequencies missed the measured ones by 13% in the median and were mostly too high, most of all in the magnets Fe and FeSn, at 1.7 and 2.6 times the measured."}, "notes": ["BoltzTraP2 interpolated the bands from 938 irreducible k-points. The sums over the Fermi surface are at 300 K, without spin–orbit coupling. The plasma frequency is Drude's, unscreened. All electrons are taken to have one mean free path λ, which isn't calculated. Correlations that make electrons heavier are left out."], "structure": {"cell": {"a": 6.651, "b": 7.796, "c": 5.005}, "sites": [["Pd", "4c", 0.1318, 0.25, 0.0516], ["Al", "4c", 0.0192, 0.25, 0.5651], ["Al", "8d", 0.1683, 0.5437, 0.8402]], "relaxed_in": "r²SCAN", "starting_structure": "a guess, made by putting other elements into another crystal's structure, and relaxing or resizing it with learned potentials"}, "values": {"plasma_frequency_eV": 5.5, "rms_fermi_velocity_1e5_m_per_s": 8.78, "resistivity_times_mean_free_path_1e-16_ohm_m2": 15.5, "lowest_plasma_frequency_eV": 5.05, "highest_plasma_frequency_eV": 5.84, "resistivity_times_mean_free_path_along_best_axis_1e-16_ohm_m2": 13.6, "resistivity_times_mean_free_path_along_worst_axis_1e-16_ohm_m2": 17.9}, "ground_state": {"method": "r²SCAN", "program": "dft", "energy_above_hull_meV_per_atom": 25, "magnetic_order": "none"}, "notes_on_the_results": {"notes": ["The plasma frequency is 5.84 eV along b, 5.59 along a and 5.05 along c, with a root mean square of 5.50. On their own k-mesh, these sums have 0.24 states per eV and atom at the Fermi level.", "The resistivity times λ is 13.6 × 10⁻¹⁶ Ω m² along b, 15.6 along a and 17.9 along c, with a harmonic mean of 15.5."]}, "run_times": {"this_property": ["r²SCAN single point with band energies, 7 runs (16 atoms, 180 k-points): from 7 s (bands at 140 k-points) to 25 s (bands at 938 k-points) on 16 vCPUs, summing to 1.8 min.", "BoltzTraP2, band interpolation and Boltzmann transport, 4 runs (16 atoms, 6 bands): from 13 s (60 irreducible k-points) to 18 s (938 irreducible k-points) on 4 vCPUs (AMD EPYC), summing to 59 s.", "Together these used 32 vCPU-minutes."]}}